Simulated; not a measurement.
{"series": "Paramagnetic defects on a site of P in zinc-blende GaP, at the charge 0", "what_changes": "what is there (a small v is a vacancy)", "about": "These values are gathered from the members' own records, and the series may have further members that aren't given here. A pair of members is compared in the methods that have both. The methods disagree on it if two put it in opposite orders, each by more than any stated margin, and it's otherwise too close to tell if one is within that margin. Signs are counted likewise. A percentage is null where the mean size is within the margin. Agreement between methods doesn't show that they're right.", "quantities": [{"quantity": "the principal hyperfine coupling of ⁶⁹Ga, for the shell and along the axis where it's largest in HSE06, in MHz", "methods_and_checks": ["These are calculated by DFT in VASP, in HSE06, a dielectric-dependent PBE0, r²SCAN and PBEsol, all at HSE06's static structure, with no spin–orbit coupling. Even in the hybrids, a small isotropic part can be off by tens of per cent or more for that reason, as each record's tests on radicals show. Each cell has one k-point. For the same spin density a coupling goes as 1/S. Against measured couplings, HSE06's median error in size was 7% for nuclei other than transition-metal guests' own, which passed our check, and 39% for those, which missed it: d³ and d⁵ ions were too small, and the d⁷ and d⁸ ions of Co, Ni and Cu too large."], "members": [{"member": "Ga_P, S = 1", "note": "another state is close", "HSE06": 247.0, "DD-PBE0": 229.0, "r²SCAN": 226.0, "PBEsol": 211.0}, {"member": "Ge_P, S = 1/2", "note": "its one k-point may be rough. In PBEsol this coupling differs between the one k-point and a mesh by 20% of the larger.", "HSE06": 158.0, "DD-PBE0": 137.0, "PBEsol": 124.0}, {"member": "O_P, S = 1/2", "HSE06": 1824.0, "DD-PBE0": 1617.0, "r²SCAN": 1790.0, "PBEsol": 1333.0}, {"member": "Si_P, S = 1/2", "note": "its one k-point may be rough; its spin is spread widely. In PBEsol this coupling differs between the one k-point and a mesh by 23% of the larger.", "HSE06": 105.0, "DD-PBE0": 87.6, "PBEsol": 84.8}, {"member": "Sn_P, S = 1/2", "HSE06": 227.0, "DD-PBE0": 203.0, "PBEsol": 182.0}, {"member": "v_P, S = 1/2", "note": "never the lowest charge. In PBEsol this coupling differs between the one k-point and a mesh by 30% of the larger.", "HSE06": 832.0, "DD-PBE0": 838.0, "r²SCAN": 861.0, "PBEsol": 867.0}]}, {"quantity": "the principal hyperfine coupling of ³¹P, for the shell and along the axis where it's largest in HSE06, in MHz", "methods_and_checks": ["These are calculated by DFT in VASP, in HSE06, a dielectric-dependent PBE0, r²SCAN and PBEsol, all at HSE06's static structure, with no spin–orbit coupling. Even in the hybrids, a small isotropic part can be off by tens of per cent or more for that reason, as each record's tests on radicals show. Each cell has one k-point. For the same spin density a coupling goes as 1/S. Against measured couplings, HSE06's median error in size was 7% for nuclei other than transition-metal guests' own, which passed our check, and 39% for those, which missed it: d³ and d⁵ ions were too small, and the d⁷ and d⁸ ions of Co, Ni and Cu too large."], "members": [{"member": "Ga_P, S = 1", "note": "another state is close", "HSE06": 57.0, "DD-PBE0": 54.5, "r²SCAN": 64.4, "PBEsol": 53.4}, {"member": "Ge_P, S = 1/2", "note": "its one k-point may be rough. In PBEsol this coupling differs between the one k-point and a mesh by 23% of the larger.", "HSE06": 82.1, "DD-PBE0": 72.4, "r²SCAN": 86.7, "PBEsol": 63.8}, {"member": "O_P, S = 1/2", "HSE06": 106.0, "DD-PBE0": 95.8, "r²SCAN": 112.0, "PBEsol": 79.8}, {"member": "Si_P, S = 1/2", "note": "its one k-point may be rough; its spin is spread widely. In PBEsol this coupling differs between the one k-point and a mesh by 27% of the larger.", "HSE06": 68.6, "DD-PBE0": 58.2, "r²SCAN": 69.5, "PBEsol": 50.0}, {"member": "Sn_P, S = 1/2"}, {"member": "v_P, S = 1/2", "note": "never the lowest charge. In PBEsol this coupling differs between the one k-point and a mesh by 19% of the larger.", "HSE06": 119.0, "r²SCAN": 127.0, "PBEsol": 121.0}]}]}